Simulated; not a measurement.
{"formula": "Mg3HgO4", "space_group": "Cmmm", "property": "dielectric response", "method": {"name": "r²SCAN perturbation theory, at 0 K", "program": "dft", "known_error": "In our tests against measurements, in r²SCAN, electronic permittivities of main-group and closed-shell compounds were typically 4% too high (65 crystals), and static ones under 20 were 4% off (85, mostly measured at room temperature)."}, "notes": ["In our tests on crystals that have gaps under 1.5 eV and no Pb or Bi, the electronic permittivity was up to 40% off.", "The indices and the reflectance, at normal incidence, hold well below the gap and above the vibrations, and the polarisability is by Clausius and Mossotti's relation. A single permittivity is a mean over directions, and the single index and the reflectance follow from the mean electronic permittivity. The principal indices are listed lowest first, and the birefringence is their spread.", "Tensors have x along a and y in the plane of a and b, and a Born tensor is that of the atom at its site's listed position, with a row for each direction of the field. An element's sites are numbered in the structure's order.", "The listed frequencies are harmonic, at Γ and transverse, with each degenerate set given once. Stability away from Γ wasn't calculated.", "The values leave out spin–orbit coupling.", "The remaining notes are on the crystal's structure and ground state.", "The gap in r²SCAN is typically 20 to 30% too narrow, by our tests."], "caution": "Some of these results are doubtful; see the notes after them.", "structure": {"cell": {"a": 6.297, "b": 8.805, "c": 3.1}, "sites": [["Mg", "2a", 0, 0, 0], ["Mg", "4f", 0.25, 0.25, 0.5], ["Hg", "2b", 0.5, 0, 0], ["O", "4h", 0.2184, 0, 0.5], ["O", "4i", 0, 0.2371, 0]], "relaxed_in": "r²SCAN", "starting_structure": "a guess, made by putting other elements into a known structure and scaling its cell"}, "values": {"static_permittivity": 19.8, "electronic_permittivity": 4.16, "ionic_permittivity": 15.7, "refractive_index": 2.04, "principal_refractive_indices": [2.024, 2.034, 2.064], "birefringence": 0.04, "reflectance_below_the_gap": 0.117, "electronic_polarisability_Å3_per_formula_unit": 10.5, "static_permittivity_tensor": [[18.3, 0, 0], [0, 19.6, 0], [0, 0, 21.5]], "electronic_permittivity_tensor": [[4.26, 0, 0], [0, 4.14, 0], [0, 0, 4.09]], "born_charges_e": [{"site": "Mg1", "mean": 2.31, "tensor": [[2.51, 0, 0], [0, 2.33, 0], [0, 0, 2.09]]}, {"site": "Mg2", "mean": 2.09, "tensor": [[2.08, -0.33, 0], [-0.39, 2.13, 0], [0, 0, 2.07]]}, {"site": "Hg", "mean": 2.35, "tensor": [[2.16, 0, 0], [0, 2.3, 0], [0, 0, 2.58]]}, {"site": "O1", "mean": -2.28, "tensor": [[-2.39, 0, 0], [0, -1.98, 0], [0, 0, -2.46]]}, {"site": "O2", "mean": -2.15, "tensor": [[-2.02, 0, 0], [0, -2.46, 0], [0, 0, -1.95]]}], "infrared_active_frequencies_cm-1": [100, 135, 144, 234, 239, 239, 249, 282, 323, 407, 430, 435, 444, 515], "permittivity_that_each_adds": [2.04, 0.39, 1.22, 0.91, 2.55, 2.39, 3.38, 0.67, 0.01, 0.03, 0.72, 0.8, 0.35, 0.2], "other_optical_frequencies_cm-1": [187, 192, 227, 305, 343, 449, 579], "highest_polar_longitudinal_frequency_cm-1": 639}, "ground_state": {"method": "r²SCAN", "program": "dft", "energy_above_hull_meV_per_atom": 171, "magnetic_order": "none"}, "notes_on_the_results": {"notes": ["The k-mesh may be coarse for the vibrations. It wasn't refined further, since a small error in their forces would change the static permittivity by under 4%.", "Of the 15.7 that the ions add to the mean permittivity, 3.38 comes from the vibration at 249 cm⁻¹ (kinetic energy 55% Mg and 44% O), 2.55 from that at 239 cm⁻¹ (73% Mg and 27% O) and 2.39 from that at 239 cm⁻¹ (78% Mg and 22% O). The lowest vibration that adds 0.1 or more is at 100 cm⁻¹ (40% Hg, 33% O and 27% Mg), and adds 2.04. The polar vibrations' mean frequency, weighted by what each adds and taken over inverse squares, is 184 cm⁻¹.", "The lowest optical vibration's kinetic energy is 40% Hg, 33% O and 27% Mg, and the highest one's 100% O.", "The structure's symmetry forbids piezoelectricity."]}, "run_times": {"this_property": ["r²SCAN DFPT Γ-point phonons, permittivity and Born charges with their ground state (8 atoms, 180 k-points, further k-points of its own for the field's response): 21 s on 16 vCPUs (AMD EPYC)."]}}